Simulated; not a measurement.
{"formula": "Eu2TiF8", "space_group": "C2/m", "property": "magnetic ground state among collinear orders", "method": {"name": "r²SCAN", "program": "dft", "known_error": "On compounds whose moments are Eu's in our tests, it told rightly whether a magnet has a net moment or is an antiferromagnet in 40 of 65, gave a net moment to 25 of the 51 antiferromagnets, and gave moments to all 6 that have no magnetic order. Its competing phases and elements may have used any of our builds. Put on one zero, their energies agreed within 0.13 meV per atom in nine of ten, but about one magnetic run in fifty ended in another state."}, "notes": ["The moments are spins alone, and a site's is that within a sphere whose radius is about 0.4 of its atom's shortest bond.", "The polarisation is averaged over about 0.1 eV.", "r²SCAN can make the volume of a compound of divalent Eu 5% too small.", "r²SCAN can give a metal moments that are too large, or that the real one lacks, and can choose the wrong order."], "caution": "Some of these results are doubtful; see the notes after them.", "values": {"magnetic_order": "ferromagnetic", "kind_of_order_is_decided_in_this_method": false, "net_moment_μB_per_formula_unit": 14.0, "magnetisation_T": 1.01, "site_moments_μB": {"Eu": 6.43, "Ti": 0.55}, "spin_polarisation_at_fermi_level_percent": 100, "whole_band_gap_of_the_insulating_spin_eV": 6.52, "list_of_orders": [{"order": "parallel spins", "energy_meV_per_magnetic_atom": 0}, {"order": "spins opposed in all of the Ti–Ti pairs at 4.66 Å and all at 6.18 Å", "energy_meV_per_magnetic_atom": 1.2}, {"order": "spins opposed in none of the Ti–Ti pairs at 4.66 Å and half at 6.18 Å", "energy_meV_per_magnetic_atom": 4.3}, {"order": "spins opposed in all of the Ti–Ti pairs at 4.66 Å and half at 6.18 Å", "energy_meV_per_magnetic_atom": 5.5}, {"order": "Eu opposed to Ti", "energy_meV_per_magnetic_atom": 19.0}]}, "structure": {"cell": {"a": 9.879, "b": 7.436, "c": 4.658, "beta": 109.84}, "sites": [["Eu", "4i", 0.3313, 0, 0.6314], ["Ti", "2a", 0, 0, 0], ["F", "4i", 0.1196, 0, 0.7642], ["F", "4i", 0.4118, 0, 0.1915], ["F", "8j", 0.1335, 0.1828, 0.2627]], "relaxed_in": "r²SCAN", "starting_structure": "a guess, made by putting other elements into another crystal's structure, and relaxing or resizing it with learned potentials"}, "ground_state": {"method": "r²SCAN", "program": "dft", "energy_above_hull_meV_per_atom": 0}, "notes_on_the_results": {"notes": ["By their coarse meshes of k-points, the list's energies can be several meV off.", "The magnetic order is undecided, since the lowest states are too close to rank with confidence. One of them has opposed spins and no net moment, and the values are for another.", "This is the lowest state found from 14 collinear starts. The list's distances and energies, per Eu or Ti atom, are from rougher runs with fewer k-points, on the structure relaxed from parallel spins. With the full k-points, and relaxed only where that promised a gain, the best other state lies 1.2 meV per Eu or Ti atom higher. The list leaves out further states, from +5.7 up.", "The ground state's Fermi level lies less than 0.1 eV below a gap of about 0.8 eV, with 1 hole between them for every 11 atoms. It is a half-metal, with its gap in the minority spin. r²SCAN puts europium's filled 4f states too high, which often closes a gap, and then makes its magnetic order and spin polarisation unreliable. In that functional the crystal's electrons nearly fill whole bands, so the real one may well be a semiconductor."]}}